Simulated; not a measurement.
{"reaction": "MoOCl4 + SiH3N(CH3)2 → Mo(N(CH3)2)(SiH3O)Cl4", "what": "Addition in the gas: the Si–N(CH3)2 bond of SiH3N(CH3)2 adds across Mo=O, with N(CH3)2 going to Mo.", "about": "One reaction of two uncharged molecules in the gas. The first is a precursor for atomic layer or chemical vapour deposition, a fragment of one or the product of its earlier exchanges, and the other a co-reactant, etchant, by-product or radical that it may meet. Such reactions run where doses overlap, and are only analogues of those on a surface. The reaction was listed by rule, so the same pair may react faster in another way, and its molecules may never have been made. Each is taken as a monomer, though some, such as BH3 and many of Al's, dimerise. Formulas show which atoms are joined, and no multiple bonds.", "method": {"program": "PySCF 2.15.1, in Gaussian basis sets with density fitting. Elements beyond Kr have scalar-relativistic core potentials, and lighter ones no relativity.", "search": "The learned potential OrbMol-v2 searched each molecule's shapes, conformers and spins. It sought the path from random guesses with the bonds half made, and by drawing the free molecules together, and followed each saddle down on both sides. Isomers of one complex are taken to interconvert freely.", "structures": "The lowest few forms of each molecule and the lowest path's saddles were relaxed in ωB97X-D3(BJ), in def2-TZVP with def2-SVP on C and H. So were that path's intermediates, and the reactants' complex and the deepest one where the potential binds them by over 34 kJ/mol, in one whole spin. That functional also gave the harmonic vibrations (by finite differences), the dipoles, the Mayer bond orders and the Hirshfeld charges, whose free atoms are spherical, spin-restricted Hartree–Fock ones. A structure that is marked as repeated is ωB97X-V's instead, as are its vibrations.", "energies": "Single points on those structures in def2-TZVPD, with no counterpoise correction. ωB97M-V is the main method, and each molecule has the spin that is lowest in it. Open shells are unrestricted, and so is a singlet saddle, pair's complex or molecule with a partly filled d shell, where ωB97X-D3(BJ) finds that lower. Those states were tested for stability only in that functional, from which the others start. The d⁰ molecules of Cr, Ru and Os were tested too, unless a doubt says otherwise, but are taken as open shells only where all four functionals prefer that by 8 kJ/mol or more, since exact exchange favours it. Other singlet molecules are restricted and untested. r²SCAN has no exact exchange, and usually puts barriers too low. Spin–orbit coupling is left out, but for the levels of free O, OH and halogen atoms, which are from separate first-order PBE0 runs in our DFT code.", "thermal_terms": "Ideal gases at 1 bar, of rigid rotors with unscaled harmonic vibrations, each in one conformer. The entropy of modes under about 100 cm⁻¹ is damped by Grimme's formula. All the methods share these terms.", "rates": "Transition-state theory from the free reactants over each saddle, with Eckart's tunnelling. That is in series with their meeting, as hard spheres 5 Å across, and with the products' parting, by detailed balance with such a meeting (or for a single product, with its falling apart at kT/h). They're forward rates, in the limit of high pressure, with any complex in a steady state. An error of 10 kJ/mol changes one eightfold at 300 °C. The shared entropies' error can be tenfold too, and isn't in the spread."}, "known_errors": ["Against measurements on small molecules, ωB97M-V missed three of our five marks. Its reaction enthalpies are off by 7 kJ/mol on average (8%) in 27 cases with no transition metal, which passed, and by 20 (24%) in 14 with one, which missed. Its 16 rates of abstraction are off threefold on average, which passed. Its 12 other rates are off twentyfold, and their changes between like cases by 106%, which missed. The worst are its only two of transition metals: Ti(NMe2)4 with NH3 is ten million times too slow, for no known reason, and Fe(CO)4 with H2, which changes spin, 20,000 times too fast. Its 20 activation energies are off by 7 kJ/mol (42%), which missed. In that order CCSD(T), which lacks that Ti case, is off by 6%, 16%, elevenfold, eightfold and 21%. Four more cases have no calculated rate. Nearly all the rates are of silanes and germanes, and none is of Mo, W, Ru, Rh or Ir, nor of an exchange between centres, a silylation, an addition to an oxo or a transfer of O.", "In 47 random cases with a rate, most of them small, a separate search from other random starts gave one over ten times higher in 1 (2%), by 300,000 times, and over ten times lower in 2.", "DFT refines only the potential's lowest saddle for a stage, unless that fails. "], "molecules": {"MoOCl4": {"spin": "singlet", "charges_e": ["Mo +0.82"], "dipole_D": 0.01, "symmetry_number": 4}, "SiH3N(CH3)2": {"spin": "singlet", "reacting_bonds": ["Si–N 1.72 Å, order 1.11"], "charges_e": ["Si +0.34"], "dipole_D": 1.06, "symmetry_number": 1}, "Mo(N(CH3)2)(SiH3O)Cl4": {"repeated": "So it was repeated in ωB97X-V, which gave any structure and vibrations here. ", "spin": "singlet", "reacting_bonds": ["Mo–N 1.91 Å, order 1.19", "Si–O 1.69 Å, order 0.86"], "charges_e": ["Mo +0.79", "Si +0.40"], "dipole_D": 7.06, "symmetry_number": 1}}, "the_parted_bond_in_the_product": "Si–N 4.14 Å, order 0.00", "reaction_enthalpy_at_298_K_kJ_mol": {"ωB97M-V": -33.9, "PW6B95-D3(BJ)": -51.3, "PBE0-D3(BJ)": -43.9, "r²SCAN-D4": -56.3, "range": "22.4 kJ/mol, 48% of their mean size", "signs": "agree"}, "of_which_zero_point_kJ_mol": 2.7, "reaction_entropy_at_298_K_J_mol_K": -165.7, "ωB97M-V_reaction_free_energy_at_1_bar_kJ_mol": {"100 °C": 29.0, "200 °C": 46.9, "300 °C": 64.8, "400 °C": 82.6}, "paths": [{"whole_spin": "singlet", "tries": 128, "path": "The lowest found. A lower one may exist.", "stages": [{"saddle_between": "the reactants' complex and the product, by descents on the potential, whose saddle is like this one", "imaginary_mode_cm-1": "182i", "enthalpy_over_the_free_reactants_at_298_K_kJ_mol": {"ωB97M-V": 73.1, "PW6B95-D3(BJ)": 56.6, "PBE0-D3(BJ)": 65.4, "r²SCAN-D4": 54.9, "range": "18.2 kJ/mol, 29% of their mean size", "signs": "agree"}, "of_which_zero_point_kJ_mol": 7.0, "entropy_at_298_K_J_mol_K": -204.0, "parting": ["Si–N 2.30 Å, order 0.27"], "forming": ["Mo–N 2.08 Å, order 0.77", "Si–O 1.74 Å, order 0.78"], "charge_on_the_first_reactants_atoms_e": -0.09, "structure_Å": "Mo 0.00 0.00 0.00; Cl -0.97 -1.60 -1.38; Cl 1.48 -1.51 0.88; Cl -1.88 -0.54 1.17; Cl 0.47 1.34 1.79; O -0.49 1.43 -0.95; C 2.47 0.74 -1.02; H 3.17 0.07 -0.49; H 2.15 1.53 -0.33; H 3.00 1.25 -1.84; N 1.33 0.00 -1.60; C 1.81 -1.12 -2.38; H 0.98 -1.57 -2.95; H 2.27 -1.89 -1.75; H 2.56 -0.75 -3.10; Si -0.03 1.56 -2.62; H -0.36 0.40 -3.47; H -1.05 2.59 -2.96; H 1.26 2.24 -2.86"}], "lowest_complexes_found": [{"what": "the reactants' complex", "enthalpy_over_the_free_reactants_at_298_K_kJ_mol": {"signs": "agree"}, "entropy_at_298_K_J_mol_K": -194.2, "parting": ["Si–N 1.81 Å, order 0.84"], "forming": ["Mo–N 2.37 Å, order 0.40", "Si–O 3.61 Å, order 0.00"], "charge_on_the_first_reactants_atoms_e": -0.15}]}], "rates": {"°C": [100, 200, 300, 400], "log10_rate_constant_cm3_per_molecule_and_s": {"ωB97M-V": [-27.3, -25.0, -23.4, -22.3], "PW6B95-D3(BJ)": [-25.0, -23.2, -21.9, -21.0], "PBE0-D3(BJ)": [-26.2, -24.1, -22.7, -21.7], "r²SCAN-D4": [-24.8, -23.0, -21.8, -20.9], "range": [2.5, 2.0, 1.6, 1.4]}, "ωB97M-V_log10_chance_per_collision": [-17.8, -15.5, -14.0, -12.9], "ωB97M-V_limited_at_300_°C_by": "a saddle", "ωB97M-V_tunnelling_factor_at_the_highest_saddle": [1.0, 1.0, 1.0, 1.0]}, "doubts": ["A single product has to lose its energy in collisions, so at a reactor's low pressure the rate can be far lower, or the product may fall apart in another way."], "run_times": ["search over shapes, conformers and spins, with the learned potential OrbMol-v2, 3 runs (6 to 19 atoms): 20 to 92 s each on 4 vCPUs (AMD EPYC).", "ωB97X-D3(BJ) relaxations and vibrations, and single points in four functionals, in PySCF (6 atoms): 326 s on 8 vCPUs (AMD EPYC).", "ωB97X-D3(BJ) relaxations and vibrations, and single points in four functionals, in PySCF (13 atoms): 245 s on 4 vCPUs (AMD EPYC).", "ωB97X-D3(BJ) relaxations and vibrations, and single points in four functionals, in PySCF (19 atoms): 5,370 s on 16 vCPUs (AMD EPYC).", "search for a reaction's path, with the learned potential OrbMol-v2, 2 runs (19 atoms): 545 to 736 s each on 16 vCPUs (AMD EPYC).", "ωB97X-D3(BJ) saddle search and vibrations, and single points in four functionals, in PySCF (19 atoms): 2,242 s on 16 vCPUs (AMD EPYC).", "ωB97X-D3(BJ) relaxation of a complex, its vibrations, and single points in four functionals, in PySCF (19 atoms): 2,376 s on 16 vCPUs (AMD EPYC).", "ωB97X-V relaxations and vibrations, and single points in four functionals, in PySCF (19 atoms): 3,736 s on 32 vCPUs (AMD EPYC)."]}